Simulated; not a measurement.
{"formula": "WSe6AtCl6", "space_group": "P-1", "property": "magnetic ground state among collinear orders", "method": {"name": "r²SCAN+rVV10", "program": "dft", "known_error": "On insulators without a U in our tests, it told rightly whether a magnet has a net moment or is an antiferromagnet in 124 of 135, missed measured ordered moments by 0.4 μB on average, and gave an order to 9 of 22 that really have none."}, "notes": ["The moments are spins alone, and a site's is that within a sphere whose radius is about 0.4 of its atom's shortest bond. That holds only a third to three quarters of a 4d or 5d ion's spin.", "The values with spin–orbit coupling rest on a further run, with no atom moved and the spins started along c. All the others leave it out.", "Nearly all the compounds of At from which the hull is built are copies of like elements' compounds, so a missing competing phase is likelier than usual.", "Spin–orbit coupling, left out unless a result names it, is strong in At. In our r²SCAN tests it raised four astatides' formation energies by 0.2 eV per At atom, lowered KAtF₄'s by as much, and narrowed the astatides' gaps by up to 0.9 eV.", "Without a U, the gap in r²SCAN+rVV10 of a compound with moments on an open d shell can be several times too narrow.", "The magnetic orders were compared without spin–orbit coupling, which is strong on W, and can change which is lowest."], "caution": "Some of these results are doubtful; see the notes after them.", "structure": {"cell": {"a": 6.729, "b": 7.36, "c": 7.989, "alpha": 92.31, "beta": 98.04, "gamma": 95.32}, "sites": [["W", "1a", 0, 0, 0], ["Se", "2i", 0.3577, 0.7249, 0.6244], ["Se", "2i", 0.4346, 0.4835, 0.2264], ["Se", "2i", 0.4746, 0.243, 0.6218], ["At", "1g", 0, 0.5, 0.5], ["Cl", "2i", 0.0831, 0.0121, 0.2937], ["Cl", "2i", 0.1246, 0.7169, 0.9825], ["Cl", "2i", 0.3185, 0.1429, 0.9738]], "relaxed_in": "r²SCAN+rVV10", "starting_structure": "a guess, made by putting other elements into another crystal's structure, with its cell estimated from like compounds, by learned potentials and a fit to DFT's volumes"}, "values": {"magnetic_order": "antiferromagnetic", "kind_of_order_is_decided_in_this_method": false, "net_moment_μB_per_formula_unit": 0.0, "site_moments_μB": {"W": [0.56, -0.56]}, "with_spin_orbit": {"sizes_of_spin_moments_μB": {"W": 0.54}}, "without_it_on_the_same_k_points": {"sizes_of_spin_moments_μB": {"W": 0.56}}, "list_of_orders": [{"order": "the ground state's order (spins opposed in none of the W–W pairs at 6.73 Å, none at 7.36 Å and all at 7.99 Å)", "energy_meV_per_magnetic_atom": -0.7}, {"order": "spins opposed in all of the W–W pairs at 6.73 Å, none at 7.36 Å and all at 7.99 Å", "energy_meV_per_magnetic_atom": -0.6}, {"order": "spins opposed in none of the W–W pairs at 6.73 Å, all at 7.36 Å and none at 7.99 Å", "energy_meV_per_magnetic_atom": -0.5}, {"order": "spins opposed in all of the W–W pairs at 6.73 Å, none at 7.36 Å and none at 7.99 Å", "energy_meV_per_magnetic_atom": -0.2}, {"order": "parallel spins", "energy_meV_per_magnetic_atom": 0}]}, "ground_state": {"method": "r²SCAN+rVV10", "program": "dft", "energy_above_hull_meV_per_atom": 3}, "notes_on_the_results": {"notes": ["By their coarse meshes of k-points, the list's energies can be several meV off.", "The lowest orders that were compared lie within 1 meV per magnetic atom of each other, so in this method the crystal would order only below about 10 K, if at all, unless other pairs of spins couple more strongly.", "The magnetic order is undecided, since the lowest states are too close to rank with confidence. One of them has a net moment of 1.0 μB per formula unit, and the values are for another. Spins are parallel out to 7.36 Å, and opposed in all of the W–W pairs at 7.99 Å and in none at 9.50 Å. The spins form alternating (001) layers, 7.9 Å apart. With its spins parallel, the net moment is 1.00 μB per formula unit, which counts the spin outside the spheres too.", "This is the lowest state found from nine collinear starts. The list's distances and energies, per W, are from rougher runs with fewer k-points, on the structure relaxed from parallel spins. With the full k-points, and relaxed only where that promised a gain, this state lies 0.4 meV per W below parallel spins. Relaxing this order promised next to no gain, so its structure is the one to which the parallel start relaxed. The gap depends on the order: in r²SCAN+rVV10 and on the same k-points, another state, with a net moment of 1.0 μB per formula unit, has a gap that is 0.08 eV narrower. In the rougher runs, an opposed order at 0.0 meV per W has a gap in r²SCAN+rVV10 that is 0.18 eV wider than parallel spins'. The list leaves out further states, from 0.0 up.", "The ground state's band edges weren't searched for again with spin–orbit coupling, so its gap with that may be too wide."]}}